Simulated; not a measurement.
{"series": "Adsorption of H2S on NHx-ended nitrides, beyond DFT", "what_changes": "the nitride", "about": "These values are gathered from the members' own records, and the series may have further members that aren't given here. A pair of members is compared in the methods that have both. The methods disagree on it if two put it in opposite orders, each by more than any stated margin, and it's otherwise too close to tell if one is within that margin. Signs are counted likewise. A percentage is null where the mean size is within the margin. Agreement between methods doesn't show that they're right.", "quantities": [{"quantity": "adsorption energy, in eV", "methods_and_checks": ["Plane-wave PAW DFT, with one adsorbate in a periodic slab's cell. A learned potential proposed the poses, r²SCAN+rVV10 relaxed the best, and the other functionals took its lowest structure, which they relaxed again on metals and left as it was elsewhere, so another form may be lower in them. Each value is for the lowest structure found in which the adsorbate stays whole, counted from the clean slab and the free adsorbate, and is negative for binding. A member that reacted in every start, or in effect in its lowest structure, is missing. Reactions weren't searched for and no barrier was calculated, so a member with no remark on a lower product may be only metastable too. Members can also differ in their cell, as each one's coverage shows, and unlike surfaces in their slab's thickness and in how fully they're ended. The methods beyond DFT are single points on r²SCAN+rVV10's structures. The RPA takes the whole slab and PBEsol's orbitals, and rSE adds renormalised single excitations. A CCSD(T)-corrected value is RPA+rSE's on the slab, or failing that r²SCAN+rVV10's, plus CCSD(T)'s difference from it on a capped cluster."], "members": [{"member": "AlN(0001), with NH₂ on three in four of the top Al atoms and NH₃ on the rest", "note": "1.0 per nm²; hydrogen-bonded; in r²SCAN+rVV10 its class is unchecked against measurements; in RPA+rSE its class is unchecked against measurements", "RPA+rSE": -0.21, "RPA": -0.14, "r²SCAN+rVV10": -0.27, "rev-vdW-DF2": -0.24, "RPBE-D3": -0.28, "HSE06-D3": -0.29, "ωB97M-V": -0.23}, {"member": "β-Si₃N₄(0001) with 6.0 NH₂ and 6.0 NH per nm²", "note": "0.7 per nm²; hydrogen-bonded; in r²SCAN+rVV10 its class is unchecked against measurements; in CCSD(T) its class is unchecked against measurements", "CCSD(T)-corrected": -0.25, "RPA+rSE": -0.26, "RPA": -0.18, "r²SCAN+rVV10": -0.32, "rev-vdW-DF2": -0.28, "RPBE-D3": -0.33, "HSE06-D3": -0.36, "ωB97M-V": -0.28}, {"member": "TiN(111), with a full layer of NH in the places of the next N", "note": "1.1 per nm²; no bond to the surface; in r²SCAN+rVV10 its class is unchecked against measurements; in RPA its class is unchecked against measurements", "RPA": -0.18, "r²SCAN+rVV10": -0.26, "rev-vdW-DF2": -0.22, "vdW-DF2": -0.21}, {"member": "GaN(0001), with NH₂ on three in four of the top Ga atoms and NH₃ on the rest", "note": "1.0 per nm²; hydrogen-bonded; in r²SCAN+rVV10 its class is unchecked against measurements; in RPA+rSE its class is unchecked against measurements", "RPA+rSE": -0.22, "RPA": -0.16, "r²SCAN+rVV10": -0.26, "rev-vdW-DF2": -0.22, "RPBE-D3": -0.27, "HSE06-D3": -0.28, "ωB97M-V": -0.24}, {"member": "θ-TaN(0001), with a full layer of NH in the places of the next N", "note": "1.1 per nm²; no bond to the surface; in r²SCAN+rVV10 its class is unchecked against measurements; in RPA its class is unchecked against measurements", "RPA": -0.17, "r²SCAN+rVV10": -0.26, "rev-vdW-DF2": -0.22, "vdW-DF2": -0.21}], "agreement": {"margin": 0.05, "all methods": {"on_each_member's_sign": {"agree": 5, "disagree": 0}, "on_each_pair's_order": {"agree": 0, "disagree": 0, "too_close_to_tell": 10}}, "r²SCAN+rVV10 against RPA": {"on_each_member's_sign": {"agree": 5, "disagree": 0}, "on_each_pair's_order": {"agree": 0, "disagree": 0, "too_close_to_tell": 10}, "mean_difference": -0.108, "mean_absolute_difference_as_percent_of_the_mean_size": 65.1, "mean_absolute_difference_in_changes_between_members_as_percent_of_their_mean_size": null}, "rev-vdW-DF2 against RPA": {"on_each_member's_sign": {"agree": 5, "disagree": 0}, "on_each_pair's_order": {"agree": 0, "disagree": 0, "too_close_to_tell": 10}, "mean_difference": -0.07, "mean_absolute_difference_as_percent_of_the_mean_size": 42.2, "mean_absolute_difference_in_changes_between_members_as_percent_of_their_mean_size": null}, "RPA+rSE against RPA": {"on_each_member's_sign": {"agree": 3, "disagree": 0}, "on_each_pair's_order": {"agree": 0, "disagree": 0, "too_close_to_tell": 3}, "mean_difference": -0.07, "mean_absolute_difference_as_percent_of_the_mean_size": 43.7, "mean_absolute_difference_in_changes_between_members_as_percent_of_their_mean_size": null}, "RPBE-D3 against RPA": {"on_each_member's_sign": {"agree": 3, "disagree": 0}, "on_each_pair's_order": {"agree": 0, "disagree": 0, "too_close_to_tell": 3}, "mean_difference": -0.133, "mean_absolute_difference_as_percent_of_the_mean_size": 83.3, "mean_absolute_difference_in_changes_between_members_as_percent_of_their_mean_size": null}, "HSE06-D3 against RPA": {"on_each_member's_sign": {"agree": 3, "disagree": 0}, "on_each_pair's_order": {"agree": 0, "disagree": 0, "too_close_to_tell": 3}, "mean_difference": -0.15, "mean_absolute_difference_as_percent_of_the_mean_size": 93.8, "mean_absolute_difference_in_changes_between_members_as_percent_of_their_mean_size": null}, "ωB97M-V against RPA": {"on_each_member's_sign": {"agree": 3, "disagree": 0}, "on_each_pair's_order": {"agree": 0, "disagree": 0, "too_close_to_tell": 3}, "mean_difference": -0.09, "mean_absolute_difference_as_percent_of_the_mean_size": 56.3, "mean_absolute_difference_in_changes_between_members_as_percent_of_their_mean_size": null}, "vdW-DF2 against RPA": {"on_each_member's_sign": {"agree": 2, "disagree": 0}, "on_each_pair's_order": {"agree": 0, "disagree": 0, "too_close_to_tell": 1}, "mean_difference": -0.035, "mean_absolute_difference_as_percent_of_the_mean_size": 20.0, "mean_absolute_difference_in_changes_between_members_as_percent_of_their_mean_size": null}}}]}